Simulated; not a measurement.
{"formula": "Rb2YP2S7", "space_group": "C2", "property": "orbital make-up of the electronic states", "method": {"name": "r²SCAN+rVV10, with Löwdin's projections of the states", "program": "our DFT code", "known_error": "In our tests on 61 crystals, our DFT code and VASP agreed within 0.05 eV on a centre and 1 point on a share nine times in ten, but another choice of orbitals often changes a share by 10 to 60% of itself, and typically moves a centre by 0.1 eV, or by 0.3 for an early metal's d and 0.7 for a metal's p."}, "notes": ["Our DFT code projects the states on free atoms' orbitals, made orthogonal by Löwdin's method, and our own script averages over energy, so counts and shares are approximate.", "A shell's centre is the mean energy of the middle 80% of its filled states, over all its element's atoms, and its marks are the means around their 10% and 90% points. Its count includes its share of the bonds, so a formally empty shell has one too.", "Energies are from the valence-band top, and states are counted down to −17 eV. A shell may have gaps between its marks, so its centre is a mean and needn't be a level. Weight in a distant band can pull a mark far out, and the centre too.", "The shares of the highest filled and the lowest empty state are means over any states that are degenerate with them. Those within 0.3 eV can differ, since a flatter band nearby can outweigh that state.", "The rest of the states lies in shells that aren't named, such as most elements' outer s, or in no orbital, as between the atoms. Most metals' empty p shells aren't projected on, so their neighbours' counts and shares take in part of that weight.", "The d shell of Y is wide enough to take in part of the neighbours' states, so its weight in the filled states can be too high.", "These states are calculated without spin–orbit coupling, which would split Rb 4p.", "The remaining notes are on the crystal's structure and ground state.", "The gap in r²SCAN+rVV10 is typically 20 to 30% too narrow, by our tests."], "values": {"filled_shells": {"Rb 4p": {"electrons_per_atom": 6.0, "centre_eV": -10.08, "lower_mark_eV": -10.4, "upper_mark_eV": -9.8}, "Y 4d": {"electrons_per_atom": 1.7, "centre_eV": null, "lower_mark_eV": null, "upper_mark_eV": -0.8}, "P 3p": {"electrons_per_atom": 2.9, "centre_eV": null, "lower_mark_eV": null, "upper_mark_eV": -3.5}, "S 3p": {"electrons_per_atom": 4.7, "centre_eV": -2.18, "lower_mark_eV": -5.6, "upper_mark_eV": -0.5}}, "shares_within_0.3_eV_of_the_valence_band_top_percent": {"S 3p": 95, "Y 4d": 2, "P 3p": 1, "the rest": 3}, "shares_within_0.3_eV_of_the_conduction_band_bottom_percent": {"S 3p": 32, "Y 4d": 29, "P 3p": 5, "the rest": 34}, "shares_of_the_highest_filled_state_percent": {"S 3p": 98, "the rest": 1}, "shares_of_the_lowest_empty_state_percent": {"S 3p": 33, "Y 4d": 26, "P 3p": 5, "the rest": 35}}, "structure": {"cell": {"a": 20.6, "b": 6.769, "c": 9.292, "beta": 108.96}, "sites": [["Rb", "4c", 0.0191, 0, 0.2596], ["Rb", "4c", 0.1962, 0.4952, 0.3401], ["Y", "4c", 0.1554, 0.5226, 0.8402], ["P", "4c", 0.0492, 0.5007, 0.4758], ["P", "4c", 0.1659, 0.9844, 0.052], ["S", "4c", 0.0219, 0.4956, 0.25], ["S", "4c", 0.0998, 0.7488, 0.5791], ["S", "4c", 0.1025, 0.2635, 0.5889], ["S", "4c", 0.1013, 0.7509, 0.0259], ["S", "4c", 0.1082, 0.2343, 0.0035], ["S", "4c", 0.224, 0.9278, 0.914], ["S", "4c", 0.2334, 0.996, 0.2699]], "relaxed_in": "r²SCAN+rVV10", "starting_structure": "a guess, made by putting other elements into another crystal's structure, and relaxing or resizing it with learned potentials"}, "ground_state": {"method": "r²SCAN+rVV10", "program": "our DFT code", "energy_above_hull_meV_per_atom": 0, "magnetic_order": "none"}, "notes_on_the_results": {"notes": ["Part of Y 4d lies far down, among the s bands, which pull its lower mark down to −11.7 eV, and can pull its centre too, which comes out at −3.28 eV, so neither is given as a value.", "Part of P 3p lies far down, among the s bands, which pull its lower mark down to −12.8 eV, and can pull its centre too, which comes out at −7.38 eV, so neither is given as a value.", "The highest energy at which Rb 4p holds most of the states is −9.71 eV, and the next band begins 0.50 eV above that."]}, "run_times": {"this_property": ["Our DFT code, r²SCAN+rVV10 single point with density of states (24 atoms, 48 k-points, 567-point k-mesh for the density of states): 4.0 min on 16 vCPUs (Intel Xeon)."]}}